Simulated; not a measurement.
{"formula": "La2AgSn3", "space_group": "Fmmm", "property": "orbital make-up of the electronic states", "method": {"name": "r²SCAN, with Löwdin's projections of the states", "program": "our DFT code", "known_error": "In our tests on 61 crystals, our DFT code and VASP agreed within 0.05 eV on a centre and 1 point on a share nine times in ten, but another choice of orbitals often changes a share by 10 to 60% of itself, and typically moves a centre by 0.1 eV, or by 0.3 for an early metal's d and 0.7 for a metal's p."}, "notes": ["Our DFT code projects the states on free atoms' orbitals, made orthogonal by Löwdin's method, and our own script averages over energy, so counts and shares are approximate.", "A shell's centre is the mean energy of the middle 80% of its filled states, over all its element's atoms, and its marks are the means around their 10% and 90% points. Its count includes its share of the bonds, so a formally empty shell has one too.", "Energies are from the Fermi level, and states are counted down to −12 eV, or −17 for La 5d, Sn 5s and Sn 5p. A shell may have gaps between its marks, so its centre is a mean and needn't be a level. Weight in a distant band can pull a mark far out, and the centre too.", "Densities of states are of both spins, and are converged to about 5%, except beside narrow peaks and in dips. Those at the Fermi level are averaged over about 0.1 eV, so beside a steep edge they take in its tail.", "The rest of the states lies in shells that aren't named, such as most elements' outer s, or in no orbital, as between the atoms. Most metals' empty p shells aren't projected on, so their neighbours' counts and shares take in part of that weight.", "The d shell of La is wide enough to take in part of the neighbours' states, so its weight in the filled states and at the Fermi level can be too high.", "The f shell of La is empty in the free atom, so its count is mixed in from other states, and its weight in the filled states and at the Fermi level depends much on the projection.", "These states are calculated without spin–orbit coupling, which would split Sn 5p."], "values": {"filled_shells": {"La 5d": {"electrons_per_atom": 2.2, "centre_eV": -1.98, "lower_mark_eV": -6.7, "upper_mark_eV": -0.3}, "La 4f": {"electrons_per_atom": 0.1, "centre_eV": -1.61, "lower_mark_eV": -5.1, "upper_mark_eV": -0.2}, "Ag 4d": {"electrons_per_atom": 9.8, "centre_eV": -5.48, "lower_mark_eV": -6.2, "upper_mark_eV": -4.7}, "Sn 5s": {"electrons_per_atom": 1.3, "centre_eV": -7.95, "lower_mark_eV": -9.7, "upper_mark_eV": -3.9}, "Sn 5p": {"electrons_per_atom": 2.9, "centre_eV": -2.74, "lower_mark_eV": -6.5, "upper_mark_eV": -0.9}}, "states_at_the_fermi_level_per_eV_per_atom": 0.35, "mean_states_per_eV_per_atom_in_ranges_from_the_fermi_level": {"−1.5 to 0 eV": 0.49, "−0.3 to 0 eV": 0.43, "0 to 0.3 eV": 0.39, "0 to 1.5 eV": 0.84}, "shares_at_the_fermi_level_percent": {"La 5d": 62, "Sn 5p": 20, "La 4f": 6, "Sn 5s": 4, "Ag 4d": 2, "the rest": 7}, "states_at_the_fermi_level_per_eV_per_atom_of_its_element": {"La 5d": 0.65, "La 4f": 0.066, "Ag 4d": 0.039, "Sn 5s": 0.026, "Sn 5p": 0.14}}, "structure": {"cell": {"a": 9.489, "b": 8.828, "c": 16.34}, "sites": [["La", "8f", 0.25, 0.25, 0.25], ["La", "8h", 0, 0.2421, 0], ["Ag", "8i", 0, 0, 0.3326], ["Sn", "8i", 0, 0, 0.1698], ["Sn", "16n", 0.2604, 0, 0.0855]], "relaxed_in": "r²SCAN", "starting_structure": "a guess, made by putting other elements into a known structure and scaling its cell"}, "ground_state": {"method": "r²SCAN", "program": "our DFT code", "energy_above_hull_meV_per_atom": 57, "magnetic_order": "none"}, "notes_on_the_results": {"notes": ["Within 1.5 eV of the Fermi level the density of states, per eV and atom and averaged over about 0.1 eV, is highest (2.96) at the upper end of that range. Within 1.5 eV of the Fermi level it is lowest (0.27) at −0.75 eV."]}, "run_times": {"this_property": ["Our DFT code, r²SCAN single point with density of states (12 atoms, 6×6×6 k-mesh, 11×11×11 k-mesh for the density of states): 50 s on 16 vCPUs (AMD EPYC)."]}}